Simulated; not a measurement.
{"property": "segregation of a dopant, solute or vacancy to a planar fault", "host": "Al3Sc", "host_structure": "L1₂", "fault": "coherent twin boundary on (1 1 1)", "guest": "Nb on a site of Al", "series": ["Guests on sites of Al at the coherent twin boundary on (1 1 1) in L1₂ Al3Sc"], "definition": "A segregation energy is that of the cell with the guest at a site, less that with it at the reference, 7.1 Å from the fault's middle. A negative one means that the fault binds the guest. The crystal is mirrored across the boundary.", "method": "r²SCAN in VASP 6.6.1, with plane waves and PAW, in a fixed periodic cell of 168 sites, in which the faults lie 16 Å apart and the guest 10.0 Å from its images. The learned potential PET-MAD, which knows no charge, relaxed 12 starts, with the guest or its neighbours pushed off each site. r²SCAN relaxed every atom, from each ideal site, with no shake to break a start's symmetry. It took the PAW files Sc_sv, Al and Nb_sv, and our own optimiser moved the atoms. Any Bader charges are critic2's, on VASP's grid, and any moments are within the PAW spheres. The plane waves had a cutoff of 370 eV, with Gaussian smearing of 0.2 eV, and energies are taken to zero width. It was relaxed on 3×3×1 k-points, and its energy is on 7×7×2. Each final structure was run with and without spin, on the coarser mesh, and the lower state kept. PBEsol and RPBE repeated the main sites as single points on r²SCAN's structures, at 370 and 370 eV. The structures were scaled by 0.997 for PBEsol and 1.012 for RPBE, which brings the pure host to that functional's own volume. There is no spin–orbit coupling, and no vibration or temperature. Neighbours are listed out to 3.52 Å, or to 1.22 times the nearest one's distance if that is more. The clean fault's and the perfect crystal's values are from smaller cells, with their own meshes and cutoffs.", "known_errors": "These segregation energies haven't been checked against measurements. Wider or longer cells, or denser k-meshes, moved the energies of ten substitutional solutes in nonmagnetic elemental metals by 0.005 eV (5%) on average, and at most by 0.02. Larger cells weren't tried in compounds. A search with three times the starts and no symmetry changed one of 13 cases drawn at random, none of them an interstitial, by over 0.01 eV. That was Ni in TiN, by 0.06, which can leave its site in several directions. A metal's expansion is an estimate, corrected by the finer mesh's stress and a guessed stiffness, and can differ by 0.05 Å from its relaxed structure's. Any checks and tests that are quoted were made in another program, our DFT code, on like cells. On six nonmagnetic solutes in metals, the two programs' segregation energies differed on average by 0.005 eV (6%) in r²SCAN, and 0.006 (9%) in PBEsol and RPBE.", "doubts": ["Some of these results are doubtful; see the notes after them."], "segregation_energy_on_the_site_nearest_the_fault's_middle_eV": {"r2SCAN": -0.016, "PBEsol": -0.033, "RPBE": -0.027}, "agreement": "The methods agree on the sign. They span 0.017, or 67% of their mean size.", "lowest_site_near_the_fault": {"height_ang": -2.34, "segregation_energy_eV": {"r2SCAN": -0.071, "PBEsol": -0.063, "RPBE": -0.049}}, "sites": [{"height_ang": 0.0, "segregation_energy_eV": {"r2SCAN": -0.016, "PBEsol": -0.033, "RPBE": -0.027}, "r2SCAN": {"without_the_guest": {"neighbours_ang": "2 Al at 2.743, 4 Al at 2.854, 2 Sc at 2.891, 2 Sc at 2.913, 2 Al at 3.035"}, "neighbours_ang": "4 Al at 2.797, 4 Al at 2.851, 2 Sc at 2.918, 2 Sc at 2.958", "move_off_the_site_ang": 0.22, "bader_charge_e": -0.5, "segregation_on_the_coarser_mesh_eV": -0.033}}, {"height_ang": -2.34, "segregation_energy_eV": {"r2SCAN": -0.071, "PBEsol": -0.063, "RPBE": -0.049}, "r2SCAN": {"without_the_guest": {"neighbours_ang": "2 Al at 2.854, 2 Sc at 2.877, 2 Al at 2.884, 4 Al at 2.889, 2 Sc at 2.889"}, "neighbours_ang": "2 Al at 2.804, 2 Al at 2.821, 2 Al at 2.834, 2 Al at 2.847, 1 Sc at 2.923, 1 Sc at 2.948, 2 Sc at 2.953", "move_off_the_site_ang": 0.04, "bader_charge_e": -0.4, "segregation_on_the_coarser_mesh_eV": -0.095}}, {"height_ang": -4.7, "segregation_energy_eV": {"r2SCAN": 0.022}, "r2SCAN": {"without_the_guest": {"neighbours_ang": "2 Al at 2.884, 6 Al at 2.890, 3 Sc at 2.890, 1 Sc at 2.898"}, "neighbours_ang": "2 Al at 2.823, 6 Al at 2.831, 1 Sc at 2.947, 3 Sc at 2.953", "move_off_the_site_ang": 0.0, "bader_charge_e": -0.5, "segregation_on_the_coarser_mesh_eV": 0.003}}, {"height_ang": -7.06, "role": "the reference", "stands_at_eV": 0.0, "r2SCAN": {"without_the_guest": {"neighbours_ang": "3 Sc at 2.888, 8 Al at 2.889, 1 Sc at 2.896"}, "neighbours_ang": "4 Al at 2.826, 4 Al at 2.834, 1 Sc at 2.942, 3 Sc at 2.950", "move_off_the_site_ang": 0.0, "bader_charge_e": -0.4}}], "change_in_the_fault's_energy_for_each_percent_of_those_sites_mJ_per_m2": {"about": "It's an estimate for dilute guests spread at random, with no segregation. One part sums the energies on the 3 atomic planes of Al nearest the fault, and is uncertain by about 1.1, from the reference alone. The other is from the fault's own stress, as each per cent changes the lattice by +0.108%, taken as alike along all axes.", "r2SCAN": -4.7, "its_parts": {"from_the_sites": -2.6, "from_the_lattice": -2.0}}, "relaxation_volume_at_the_reference_from_the_cell's_pressure_r2SCAN_ang3": 7.4, "clean_fault_r2SCAN": {"energy_mJ_per_m2": 70.6, "expansion_along_the_normal_ang": -0.05, "volume_for_each_site_ang3": 17.01}, "perfect_crystal_r2SCAN": {"space_group": "Pm-3m (221)", "unstrained_cell_to_which_the_indices_refer": {"a_ang": 4.086, "b_ang": 4.086, "c_ang": 4.086, "alpha": 90.0, "beta": 90.0, "gamma": 90.0}, "bulk_modulus_at_fixed_shape_and_sites_GPa": 94}, "structures_r2SCAN": {"about": "The atoms are those nearest the guest, in Å from it, with z along the fault's normal.", "cell_ang": [[8.668, -5.004, 0.0], [0.0, 10.009, 0.0], [0.0, 0.0, 32.944]], "at_a_height_of_0.0_ang": ["Nb 0.000 0.000 0.000", "Al -1.481 2.373 0.000", "Al -2.796 0.097 0.000", "Al 1.342 -2.455 0.000", "Al 2.797 0.066 0.000", "Al -1.513 -0.748 -2.298", "Al -1.513 -0.748 2.298", "Al -0.109 1.684 -2.298", "Al -0.109 1.684 2.298", "Sc 1.389 -0.802 -2.438", "Sc 1.389 -0.802 2.438", "Sc -1.583 -2.499 0.000", "Sc 1.372 2.621 0.000", "Al -0.102 -3.272 -2.353", "Al -0.102 -3.272 2.353", "Al 2.783 1.724 -2.353", "Al 2.783 1.724 2.353", "Al -2.977 1.719 -2.348", "Al -2.977 1.719 2.348", "Al -0.017 -4.893 0.000", "Al 4.229 2.461 0.000", "Al 2.802 -3.288 -2.348", "Al 4.249 -0.783 -2.348", "Al 4.249 -0.783 2.348", "Al 2.802 -3.288 2.348", "Sc 4.269 -2.465 0.000", "Al -0.125 -1.609 -4.720", "Al -0.125 -1.609 4.720", "Al 1.331 0.912 -4.720", "Al 1.331 0.912 4.720"], "at_the_reference": ["Nb 0.000 0.000 0.000", "Al -1.422 -2.440 0.024", "Al -2.824 -0.012 0.024", "Al 2.826 0.011 -0.020", "Al 1.422 2.442 -0.020", "Al 1.436 -0.793 -2.310", "Al 0.031 1.640 -2.310", "Al -0.034 -1.639 2.313", "Al -1.436 0.790 2.313", "Sc -1.467 -0.847 -2.406", "Sc 1.475 -2.554 -0.001", "Sc -1.475 2.554 -0.001", "Sc 1.468 0.848 2.417", "Al 2.870 -1.671 2.364", "Al 0.009 -3.322 -2.361", "Al -0.012 3.321 2.364", "Al -2.873 1.669 -2.361", "Al 2.893 1.670 -2.362", "Al -2.895 -1.671 2.366", "Al -4.332 -0.829 -2.355", "Al -2.884 -3.337 -2.355", "Al 4.332 0.831 2.359", "Al 2.885 3.336 2.359", "Al 1.420 -0.850 4.721", "Al -0.026 1.654 4.721", "Sc -4.333 -2.502 0.000", "Al 1.422 -4.166 2.378", "Al -2.897 3.314 2.378", "Al 2.899 -3.316 -2.375", "Al -1.423 4.168 -2.375"]}, "notes_on_the_results": {"doubts": ["The two farthest sites differ by 0.022 eV, or 31% of the largest energy near the fault, so the reference is that uncertain."]}, "run_times": ["r²SCAN relaxation of the perfect crystal, in VASP (4 atoms): 449 s on 16 vCPUs (AMD EPYC).", "a search of a boundary's structures on the learned potential PET-MAD (56 atoms): 53 s on 16 vCPUs (AMD EPYC).", "r²SCAN relaxation of a fault, with single points of it and of the perfect crystal, in VASP (56 atoms): 11,438 s on 32 vCPUs (AMD EPYC).", "a search of a guest's sites and forms on the learned potential PET-MAD (168 atoms): 63 s on 16 vCPUs (AMD EPYC).", "r²SCAN runs of the wide cell without a guest, in VASP, 2 runs (168 atoms): 2,402 to 6,261 s each on 32 vCPUs (AMD EPYC).", "r²SCAN relaxation and single point of a guest at one site, in VASP, 4 runs (168 atoms): 9,143 to 21,283 s each on 32 vCPUs (AMD EPYC, Intel Xeon).", "PBEsol search for the perfect crystal's volume, in VASP (4 atoms): 79 s on 16 vCPUs (AMD EPYC).", "PBEsol single points on r²SCAN's structures, in VASP, 3 runs (168 atoms): 5,285 to 13,248 s each on 32 vCPUs (AMD EPYC).", "RPBE search for the perfect crystal's volume, in VASP (4 atoms): 104 s on 16 vCPUs (AMD EPYC).", "RPBE single points on r²SCAN's structures, in VASP, 3 runs (168 atoms): 7,831 to 8,240 s each on 32 vCPUs (AMD EPYC, Intel Xeon)."]}